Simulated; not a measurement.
{"formula": "Sn2TeAt2", "space_group": "R-3m", "property": "electric field gradients and quadrupole couplings", "method": {"name": "r²SCAN+rVV10", "program": "dft", "known_error": "In our tests on 74 crystals, 83 quadrupole couplings of various elements lay typically 10% from the measured ones, and within 25% four times in five, though small ones can be far off."}, "notes": ["The gradients are for atoms at rest. Vzz is the tensor's principal value of largest size.", "Spin–orbit coupling is left out, which can move the gradients at and beside Sn, Te and At. In our tests it moved some heavy elements' by next to nothing, and Bi's in Bi₂Se₃ by over half.", "We haven't compared a gradient at At with measurement, so the known error doesn't cover it.", "The remaining notes are on the crystal's structure and ground state.", "Nearly all the compounds of At from which the hull is built are copies of like elements' compounds, so a missing competing phase is likelier than usual.", "Spin–orbit coupling, left out unless a result names it, is strong in At. In our r²SCAN tests it raised four astatides' formation energies by 0.2 eV per At atom, lowered KAtF₄'s by as much, and narrowed the astatides' gaps by up to 0.9 eV.", "The ground state's two gaps alone don't show whether spin–orbit coupling has inverted the bands.", "Without spin–orbit coupling, a narrow gap in r²SCAN+rVV10 of a compound of Sb, Te, Hg or Tl can be too wide as well as too narrow.", "With spin–orbit coupling a gap in r²SCAN+rVV10 is usually too narrow, unless the bands are inverted, so it needn't be nearer the real one than the gap without."], "values": {"sites": {"Sn": {"Vzz_1e21_V_per_m2": 0.41, "asymmetry": 0.0}, "Te": {"Vzz_1e21_V_per_m2": 0.31, "asymmetry": 0.0}, "At": {"Vzz_1e21_V_per_m2": 13.2, "asymmetry": 0.0, "Vzz_axis": "along c"}}}, "structure": {"cell": {"a": 4.508, "c": 32.584}, "sites": [["Sn", "6c", 0, 0, 0.3891], ["Te", "3a", 0, 0, 0], ["At", "6c", 0, 0, 0.2172]], "relaxed_in": "r²SCAN+rVV10", "starting_structure": "a guess, made by putting other elements into another crystal's structure, with its cell estimated from like compounds, by learned potentials and a fit to DFT's volumes"}, "ground_state": {"method": "r²SCAN+rVV10", "program": "dft", "energy_above_hull_meV_per_atom": 8, "magnetic_order": "none"}, "notes_on_the_results": {"notes": ["By Löwdin's projections, At's p orbital along the axis of Vzz holds 1.69 electrons, and the two across it 1.72 each on average. These counts move charge from anions to cations, so they compare only between sites with like neighbours, and to about 0.03 electron. In our tests an imbalance of under 0.2 electron followed the gradient poorly."]}, "run_times": {"this_property": ["r²SCAN+rVV10 single point with electric field gradients (5 atoms, 256 k-points): 8 s on 4 vCPUs (AMD EPYC).", "r²SCAN+rVV10 single point (5 atoms, 256 k-points): 11 s on 4 vCPUs (AMD EPYC).", "Together these used 76 vCPU-seconds."]}}